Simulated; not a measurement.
{"material": "Pm-3m Ti₃AlC(110) on R-3 CaSnO₃(01-12)", "family": "metals on semiconductors and insulators", "design": {"substrate": "CaSnO3 R-3", "film": "Ti3AlC", "fit": 1}, "method": "One abrupt interface between two stoichiometric slabs in vacuum, at 0 K, with the film strained to the substrate. Indices are on the axes of each space group's standard setting. Each crystal was relaxed beforehand in r²SCAN+rVV10 in VASP. The learned potential PET-MAD ranked its faces and endings, and with D3 chose the arrangement, and but for magnetic metals and some other magnets set the film's thinning and inner displacements and each slab's far face, which DFT holds as they are. r²SCAN+rVV10 in our DFT code (PAW, 480 eV, dipole correction) relaxed up to 6 Å on each side of the interface, and the same atoms of each slab alone, for up to three pairs of endings. The values are those of the pair with the highest work of separation less the cost of its two cuts, which is the potential's less what the bare slabs gain in DFT. Band edges are those of the unstrained bulk crystals in HSE06, plus any spin–orbit shift from r²SCAN in VASP, lined up by the atoms' potentials in each slab's middle, and followed to the interface along any field there.", "check_against_measurements": {"summary": "The barriers were compared with published measurements on 249 pairs, whatever face was measured and with a pair's two barriers related by its measured gap, and were 0.45 eV off for electrons and 0.53 for holes (root mean square), with the largest misses on wide gaps. Their differences between two substrates under one metal beat predicting none, though for electrons only narrowly without the gaps of over 5 eV, but those between two metals on one substrate didn't: they were 0.44 eV off against 0.38, though 70% of those measured at 0.2 eV or more had the right sign. The works were compared with those of 62 pairs, mostly from liquid drops on ceramics or glass and then raised by 28% (the median by which the solid metals' calculated surface energies exceed their liquids' measured surface tensions), and were 0.76 J/m² too high on average, most of all on nitrides, SiC and diamond, and their differences were worse than predicting none (1.04 against 0.54 J/m²). The dipole is unchecked. Where two metals' barriers were calculated to differ by 0.65 eV or more, the measured difference was typically a third of that, so a ranking of metals is the calculation's, and may not hold in real contacts. The 25 electron barriers that were calculated at 0.6 eV or less, with 1.5 eV or more for holes, were 0.5 eV too low on average. About a fifth of the library was added after this comparison: most of its magnets, ordered alloys and semimetals, every crystal of over 24 atoms, and those with Pr, Nd or a noble gas. Eleven electron barriers with those metals, seven of them Cr's, were then 0.77 eV off, or 0.43 without Cr on BN, which was 2.2 eV too low. Three more were stopped unfinished.", "properties": {"electron barrier": {"bar": "missed, with an error in a change of substrate of 0.63 eV, against a bar of 0.40 and 1.31 for predicting no change", "least_change_taken_as_resolved": "0.65 eV"}, "hole barrier": {"bar": "missed, with an error in a change of substrate of 0.80 eV, against a bar of 0.40 and 1.71 for predicting no change", "least_change_taken_as_resolved": "0.8 eV"}}, "failed": {"a barrier's change between two metals on one substrate": "an error of 0.44 eV, against a bar of 0.40 and 0.38 for predicting no change", "work of separation": "an error in a change of 1.04 J/m², against a bar of 0.45 and 0.54 for predicting no change"}}, "known_limit": "Against measurements of liquid metals on crystals with a gap, this method's works of separation did worse than predicting no change. They are those of ideal, clean faces, and can be many times the measured ones, above all on diamond, SiC and nitrides. Our DFT code often warns that a k-mesh, which is shifted off Γ, lacks the crystal's symmetry. For 107 bulk crystals with that warning, the HSE06 gaps were within 0.1 eV of VASP's. Its effect on the slabs is untested.", "warnings": ["Nothing tests how far the two crystals would react in time, or whether this interface could be grown. Other faces, endings or oxygen contents can give very different values."], "caution": "Some of these results are doubtful; see the notes after them.", "substrate": {"formula": "CaSnO3", "space_group": "R-3", "lattice_lengths_A": [5.504, 5.504, 15.254], "face": "(01-12)", "cells_in_the_ending": 1, "outer_planes_before_relaxing": "O₂, CaSn at 0.5 Å, O₂ at 1.3 Å, CaSnO at 2.2 Å", "on_the_relaxed_bare_face": "each element's outermost atom lies at a depth of 0.0 Å for O, 0.3 Å for Ca and 0.7 Å for Sn", "hse06_gap_eV": 4.8, "r2scan_rvv10_gap_without_spin_orbit_coupling_eV": 3.74, "spin_orbit_coupling_included": true, "bare_ionisation_energy_eV": 7.04, "bare_electron_affinity_eV": 2.24}, "film": {"formula": "Ti3AlC", "space_group": "Pm-3m", "lattice_lengths_A": [4.163, 4.163, 4.163], "face": "(110)", "cells_in_the_ending": 1, "outer_planes_before_relaxing": "Ti₂, TiAlC at 1.5 Å, Ti₂ at 2.9 Å", "on_the_relaxed_bare_face": "each element's outermost atom lies at a depth of 0.0 Å for Ti, 1.3 Å for Al and 1.3 Å for C", "note": "The lattice lengths are the unstrained crystal's, and the bare levels the strained film's.", "bare_work_function_eV": 3.29}, "fit": "4 cells of Ti₃AlC(110) on 3 of CaSnO₃(01-12), with [1-10] along [01-1-1], in 99.0 Å² and 230 atoms; the film is strained by +1.8% and −0.9% in the plane and −0.3% along its normal", "values": {"electron_barrier_eV": 0.41, "hole_barrier_eV": 4.39, "work_of_separation_J_per_m2": 3.43, "shortest_distance_across_A": 1.86, "interface_dipole_eV": 0.64}, "standard_errors": {}, "definitions": {"electron_barrier_eV": "The substrate's conduction edge less the Fermi level.", "hole_barrier_eV": "The Fermi level less the substrate's valence edge.", "work_of_separation_J_per_m2": "The energy to part the interface into two relaxed slabs, with the film still strained.", "shortest_distance_across_A": "The shortest distance between an atom of the substrate and one of the film.", "interface_dipole_eV": "How far joining raises the film's levels against the substrate's, from where a common vacuum level puts them."}, "search": ["the learned potential PET-MAD, with D3's dispersion, relaxed 32 placings of 3 pairs of endings, and has a work of separation of 3.49 J/m² for this one", "CaSnO₃ ends, before relaxing and in one cell of its face, in O₂, CaSn at 0.5 Å, O₂ at 1.3 Å, CaSnO at 2.2 Å", "Ti₃AlC ends, before relaxing and in one cell of its face, in Ti₂, TiAlC at 1.5 Å, Ti₂ at 2.9 Å"], "other_endings": ["in the same DFT with Ti₃AlC ending in Ti, TiAlC at 1.5 Å, Ti₂ at 2.9 Å (the cut goes through a plane of Ti₂, and leaves it partly filled, with Ti), which ranks 0.86 J/m² behind: electron barrier 0.81 eV, hole barrier 4.00 eV, dipole −0.19 eV and work of separation 2.54 J/m², with a bare work function of 2.85 eV for Ti₃AlC and Ti–O nearest across (its joined cell's furthest atom, of O, moved 2.04 Å; less sure, for a rearranged joined cell and the start of a reaction or of mixing)", "in the same DFT with Ti₃AlC ending in TiAlC, Ti₂ at 1.5 Å, TiAlC at 2.9 Å, which ranks 1.37 J/m² behind: electron barrier 0.64 eV, hole barrier 4.16 eV, dipole +0.75 eV and work of separation 2.10 J/m², with a bare work function of 3.63 eV for Ti₃AlC and Al–O nearest across (its joined cell's furthest atom, of O, moved 2.06 Å; less sure, for a rearranged joined cell and the start of a reaction or of mixing)"], "bonding": "shortest distance across 1.86 Å (Ti–O, the film's atom first); contacts within 1.17 times their covalent radii and 0.7 Å of both atoms' shortest: Ti–O 12.1 per nm² at 1.86–2.20 Å, Ti–Sn 1.0 per nm² at 2.85 Å", "structure": {"cell_A": [[0.0, 5.996, 0.0], [-16.511, 0.0, 0.0], [0.0, 0.0, 44.8]], "symbols": "O O Ca Sn O O Sn Ca O O O O Ca Sn O O Sn Ca O O O O Ca Sn O O Sn Ca O O O O Ca Sn O O Sn Ca O O O O Ca Sn O O Sn Ca O O O O Ca Sn O O Sn Ca O O O O Ca Sn O O Sn Ca O O O O Ca Sn O O Sn Ca O O O O Ca Sn O O Sn Ca O O O O Ca Sn O O Sn Ca O O O O Ca Sn O O Sn Ca O O O O Ca Sn O O Sn Ca O O O O Ca Sn O O Sn Ca O O O O Ca Sn O O Sn Ca O O O O Ca Sn O O Sn Ca O O Ti Al C Ti Ti Ti Al C Ti Ti Ti Al C Ti Ti Ti Al C Ti Ti Ti Al C Ti Ti Ti Al C Ti Ti Ti Al C Ti Ti Ti Al C Ti Ti Ti Al C Ti Ti Ti Al C Ti Ti Ti Al C Ti Ti Ti Al C Ti Ti Ti Al C Ti Ti Ti Al C Ti Ti Ti Al C Ti Ti Ti Al C Ti Ti", "substrate_atoms": 150, "positions_from_the_learned_potential_A": [[-10.39, 4.53, 6.7], [-9.32, 1.42, 6.97], [-8.4, 3.56, 6.98], [-5.46, 0.31, 7.35], [-6.67, 1.91, 7.77], [-7.2, 5.29, 8.03], [-8.28, 0.9, 8.73], [-11.05, 3.63, 8.85], [-10.05, 5.94, 9.16], [-8.9, 2.86, 9.28], [-7.58, 0.98, 10.67], [-6.46, 3.86, 10.95], [-11.03, 0.1, 11.15], [-8.26, 2.9, 11.23], [-9.38, 4.47, 11.93], [-9.88, 1.83, 12.1], [-11.01, 3.41, 12.79], [-8.26, 0.2, 12.92], [-7.29, 2.45, 13.08], [-6.17, 5.35, 13.34], [-10.34, 3.48, 14.73], [-9.22, 0.39, 14.99], [-8.26, 2.63, 15.15], [-5.5, 5.42, 15.28], [-6.63, 1.0, 15.97], [-7.13, 4.36, 16.14], [-8.26, 5.94, 16.83], [-11.01, 2.73, 16.96], [-10.05, 4.97, 17.12], [-8.92, 1.88, 17.38], [-7.59, 0.01, 18.77], [-6.47, 2.91, 19.03], [-11.01, 5.16, 19.19], [-8.26, 1.95, 19.32], [-9.38, 3.52, 20.01], [-9.88, 0.89, 20.19], [-11.0, 2.46, 20.84], [-8.26, 5.26, 21.09], [-7.32, 1.49, 21.17], [-6.22, 4.36, 21.36], [-10.38, 2.56, 22.8], [-9.35, 5.3, 23.31], [-8.3, 1.79, 23.18], [-5.36, 4.53, 23.25], [-6.93, 0.14, 23.92], [-6.96, 3.39, 24.14], [-8.06, 4.89, 25.02], [-11.66, 1.63, 25.72], [-9.75, 2.53, 26.61], [-10.67, 5.76, 26.91], [-4.89, 4.53, 6.7], [-3.82, 1.42, 6.97], [-2.9, 3.56, 6.98], [-16.47, 0.31, 7.35], [-1.16, 1.91, 7.77], [-1.7, 5.29, 8.03], [-2.78, 0.9, 8.73], [-5.54, 3.63, 8.85], [-4.55, 5.94, 9.16], [-3.4, 2.86, 9.28], [-2.07, 0.98, 10.67], [-0.96, 3.86, 10.95], [-5.52, 0.1, 11.15], [-2.75, 2.9, 11.23], [-3.88, 4.47, 11.93], [-4.38, 1.83, 12.1], [-5.5, 3.41, 12.79], [-2.75, 0.2, 12.92], [-1.79, 2.45, 13.08], [-0.67, 5.35, 13.34], [-4.84, 3.48, 14.73], [-3.71, 0.39, 14.99], [-2.75, 2.63, 15.15], [-0.0, 5.42, 15.28], [-1.12, 1.0, 15.97], [-1.63, 4.36, 16.14], [-2.75, 5.94, 16.83], [-5.5, 2.73, 16.96], [-4.54, 4.97, 17.12], [-3.42, 1.88, 17.38], [-2.09, 0.01, 18.77], [-0.96, 2.91, 19.03], [-5.5, 5.16, 19.19], [-2.75, 1.95, 19.32], [-3.88, 3.52, 20.01], [-4.38, 0.89, 20.19], [-5.52, 2.45, 20.86], [-2.83, 5.31, 20.96], [-1.74, 1.49, 21.19], [-0.74, 4.46, 21.35], [-4.73, 2.41, 22.72], [-3.35, 0.65, 24.63], [-2.53, 2.09, 23.23], [-16.46, 4.76, 23.15], [-0.68, 0.41, 24.1], [-1.4, 3.84, 24.23], [-2.05, 5.47, 25.46], [-5.39, 1.49, 24.77], [-5.5, 2.54, 26.8], [-5.68, 5.68, 26.5], [-15.89, 4.53, 6.7], [-14.82, 1.42, 6.97], [-13.91, 3.56, 6.98], [-10.96, 0.31, 7.35], [-12.17, 1.91, 7.77], [-12.71, 5.29, 8.03], [-13.78, 0.9, 8.73], [-0.04, 3.63, 8.85], [-15.56, 5.94, 9.16], [-14.41, 2.86, 9.28], [-13.08, 0.98, 10.67], [-11.96, 3.86, 10.95], [-0.02, 0.1, 11.15], [-13.76, 2.9, 11.23], [-14.88, 4.47, 11.93], [-15.39, 1.83, 12.1], [-16.51, 3.41, 12.79], [-13.76, 0.2, 12.92], [-12.8, 2.45, 13.08], [-11.67, 5.35, 13.34], [-15.84, 3.48, 14.73], [-14.72, 0.39, 14.99], [-13.76, 2.63, 15.15], [-11.01, 5.42, 15.28], [-12.13, 1.0, 15.97], [-12.63, 4.36, 16.14], [-13.76, 5.94, 16.83], [-16.51, 2.73, 16.96], [-15.55, 4.97, 17.12], [-14.42, 1.88, 17.38], [-13.09, 0.01, 18.77], [-11.97, 2.91, 19.03], [-16.51, 5.16, 19.19], [-13.76, 1.95, 19.32], [-14.88, 3.52, 20.01], [-15.39, 0.89, 20.19], [-16.49, 2.48, 20.85], [-13.76, 5.26, 20.95], [-12.8, 1.5, 21.17], [-11.75, 4.41, 21.39], [-15.75, 2.75, 22.83], [-14.58, 5.44, 23.18], [-13.68, 1.68, 23.23], [-11.14, 4.45, 23.3], [-12.19, 5.98, 24.21], [-12.5, 3.35, 24.35], [-13.72, 4.92, 25.18], [-16.31, 2.19, 25.21], [-1.46, 2.41, 26.72], [-14.18, 1.26, 25.76], [-7.71, 2.47, 38.1], [-7.7, 5.48, 37.8], [-9.77, 2.47, 37.91], [-9.77, 0.93, 36.61], [-9.77, 4.02, 36.61], [-7.7, 5.47, 35.01], [-7.71, 2.48, 35.1], [-9.77, 5.48, 35.07], [-9.77, 3.97, 33.62], [-9.76, 0.98, 33.61], [-7.72, 2.46, 32.17], [-7.72, 5.47, 32.18], [-9.79, 2.48, 32.13], [-9.91, 0.97, 30.68], [-9.89, 3.91, 30.59], [-7.7, 5.5, 29.44], [-7.68, 2.51, 29.39], [-9.72, 5.47, 29.25], [-9.6, 4.22, 27.53], [-9.52, 1.08, 27.85], [-11.83, 2.47, 38.1], [-11.83, 5.48, 37.8], [-13.89, 2.47, 37.91], [-13.9, 0.93, 36.61], [-13.89, 4.02, 36.61], [-11.83, 5.47, 35.01], [-11.83, 2.48, 35.1], [-13.9, 5.48, 35.07], [-13.89, 3.97, 33.62], [-13.89, 0.98, 33.61], [-11.85, 2.47, 32.2], [-11.85, 5.47, 32.11], [-13.9, 2.48, 32.13], [-13.81, 1.01, 30.61], [-13.79, 3.99, 30.64], [-11.79, 5.54, 28.74], [-11.9, 2.5, 29.03], [-13.87, 5.5, 29.12], [-14.12, 3.91, 27.87], [-14.23, 0.96, 27.61], [-15.96, 2.47, 38.1], [-15.96, 5.48, 37.8], [-1.51, 2.47, 37.91], [-1.51, 0.93, 36.61], [-1.51, 4.02, 36.61], [-15.96, 5.47, 35.01], [-15.96, 2.48, 35.1], [-1.51, 5.48, 35.07], [-1.51, 3.97, 33.62], [-1.51, 0.98, 33.61], [-15.95, 2.47, 32.19], [-15.93, 5.47, 32.15], [-1.5, 2.47, 32.18], [-1.5, 0.95, 30.74], [-1.53, 3.93, 30.7], [-15.95, 5.43, 29.35], [-15.95, 2.46, 29.3], [-1.51, 5.43, 29.26], [-1.47, 3.96, 27.84], [-1.44, 0.99, 27.94], [-3.58, 2.47, 38.1], [-3.58, 5.48, 37.8], [-5.64, 2.47, 37.91], [-5.64, 0.93, 36.61], [-5.64, 4.02, 36.61], [-3.58, 5.47, 35.01], [-3.58, 2.48, 35.1], [-5.64, 5.48, 35.07], [-5.64, 3.97, 33.62], [-5.64, 0.98, 33.61], [-3.57, 2.46, 32.2], [-3.57, 5.46, 32.17], [-5.64, 2.48, 32.18], [-5.59, 0.96, 30.76], [-5.6, 3.94, 30.69], [-3.57, 5.48, 29.34], [-3.58, 2.46, 29.28], [-5.64, 5.48, 29.27], [-5.69, 4.21, 27.65], [-5.77, 1.0, 27.86]], "relaxed_positions_A": [[-10.39, 4.53, 6.7], [-9.32, 1.42, 6.97], [-8.4, 3.56, 6.98], [-5.46, 0.31, 7.35], [-6.67, 1.91, 7.77], [-7.2, 5.29, 8.03], [-8.28, 0.9, 8.73], [-11.05, 3.63, 8.85], [-10.05, 5.94, 9.16], [-8.9, 2.86, 9.28], [-7.58, 0.98, 10.67], [-6.46, 3.86, 10.95], [-11.03, 0.1, 11.15], [-8.26, 2.9, 11.23], [-9.38, 4.47, 11.93], [-9.88, 1.83, 12.1], [-11.01, 3.41, 12.79], [-8.26, 0.2, 12.92], [-7.29, 2.45, 13.08], [-6.17, 5.35, 13.34], [-10.34, 3.48, 14.73], [-9.22, 0.39, 14.99], [-8.26, 2.63, 15.15], [-5.5, 5.42, 15.28], [-6.63, 1.0, 15.97], [-7.13, 4.36, 16.14], [-8.26, 5.94, 16.83], [-11.01, 2.73, 16.96], [-10.05, 4.97, 17.12], [-8.92, 1.88, 17.38], [-7.59, 0.01, 18.77], [-6.47, 2.91, 19.03], [-11.01, 5.16, 19.19], [-8.26, 1.95, 19.32], [-9.38, 3.52, 20.01], [-9.88, 0.89, 20.19], [-11.0, 2.47, 20.86], [-8.28, 5.24, 21.12], [-7.33, 1.49, 21.17], [-6.21, 4.35, 21.36], [-10.35, 2.6, 22.78], [-9.38, 5.35, 23.29], [-8.34, 1.71, 23.2], [-5.41, 4.48, 23.28], [-6.95, 0.08, 23.93], [-7.01, 3.33, 24.11], [-8.11, 4.82, 25.02], [-11.71, 1.61, 25.72], [-9.77, 2.52, 26.59], [-10.66, 5.83, 26.92], [-4.89, 4.53, 6.7], [-3.82, 1.42, 6.97], [-2.9, 3.56, 6.98], [-16.47, 0.31, 7.35], [-1.16, 1.91, 7.77], [-1.7, 5.29, 8.03], [-2.78, 0.9, 8.73], [-5.54, 3.63, 8.85], [-4.55, 5.94, 9.16], [-3.4, 2.86, 9.28], [-2.07, 0.98, 10.67], [-0.96, 3.86, 10.95], [-5.52, 0.1, 11.15], [-2.75, 2.9, 11.23], [-3.88, 4.47, 11.93], [-4.38, 1.83, 12.1], [-5.5, 3.41, 12.79], [-2.75, 0.2, 12.92], [-1.79, 2.45, 13.08], [-0.67, 5.35, 13.34], [-4.84, 3.48, 14.73], [-3.71, 0.39, 14.99], [-2.75, 2.63, 15.15], [0.0, 5.42, 15.28], [-1.12, 1.0, 15.97], [-1.63, 4.36, 16.14], [-2.75, 5.94, 16.83], [-5.5, 2.73, 16.96], [-4.54, 4.97, 17.12], [-3.42, 1.88, 17.38], [-2.09, 0.01, 18.77], [-0.96, 2.91, 19.03], [-5.5, 5.16, 19.19], [-2.75, 1.95, 19.32], [-3.88, 3.52, 20.01], [-4.38, 0.89, 20.19], [-5.52, 2.44, 20.87], [-2.81, 5.3, 21.0], [-1.76, 1.5, 21.17], [-0.71, 4.47, 21.37], [-4.72, 2.39, 22.71], [-3.39, 0.57, 24.57], [-2.5, 2.05, 23.26], [-16.42, 4.74, 23.21], [-0.72, 0.43, 24.07], [-1.45, 3.85, 24.22], [-2.04, 5.47, 25.46], [-5.4, 1.45, 24.77], [-5.53, 2.55, 26.75], [-5.7, 5.7, 26.49], [-15.89, 4.53, 6.7], [-14.82, 1.42, 6.97], [-13.91, 3.56, 6.98], [-10.96, 0.31, 7.35], [-12.17, 1.91, 7.77], [-12.71, 5.29, 8.03], [-13.78, 0.9, 8.73], [-0.04, 3.63, 8.85], [-15.56, 5.94, 9.16], [-14.41, 2.86, 9.28], [-13.08, 0.98, 10.67], [-11.96, 3.86, 10.95], [-0.02, 0.1, 11.15], [-13.76, 2.9, 11.23], [-14.88, 4.47, 11.93], [-15.39, 1.83, 12.1], [-16.51, 3.41, 12.79], [-13.76, 0.2, 12.92], [-12.8, 2.45, 13.08], [-11.67, 5.35, 13.34], [-15.84, 3.48, 14.73], [-14.72, 0.39, 14.99], [-13.76, 2.63, 15.15], [-11.01, 5.42, 15.28], [-12.13, 1.0, 15.97], [-12.63, 4.36, 16.14], [-13.76, 5.94, 16.83], [-16.51, 2.73, 16.96], [-15.55, 4.97, 17.12], [-14.42, 1.88, 17.38], [-13.09, 0.01, 18.77], [-11.97, 2.91, 19.03], [-16.51, 5.16, 19.19], [-13.76, 1.95, 19.32], [-14.88, 3.52, 20.01], [-15.39, 0.89, 20.19], [-16.49, 2.49, 20.88], [-13.76, 5.27, 20.97], [-12.8, 1.51, 21.16], [-11.73, 4.42, 21.38], [-15.77, 2.72, 22.82], [-14.59, 5.51, 23.07], [-13.71, 1.67, 23.25], [-11.16, 4.47, 23.31], [-12.22, 5.99, 24.19], [-12.49, 3.34, 24.34], [-13.77, 4.88, 25.2], [-16.33, 2.19, 25.2], [-1.49, 2.41, 26.7], [-14.22, 1.33, 25.75], [-7.73, 2.46, 38.13], [-7.73, 5.46, 37.83], [-9.79, 2.46, 37.94], [-9.79, 0.92, 36.64], [-9.79, 4.01, 36.64], [-7.73, 5.46, 35.04], [-7.73, 2.46, 35.13], [-9.79, 5.46, 35.1], [-9.79, 3.96, 33.65], [-9.79, 0.96, 33.64], [-7.74, 2.44, 32.22], [-7.76, 5.46, 32.18], [-9.8, 2.48, 32.16], [-9.92, 0.98, 30.69], [-9.88, 3.9, 30.61], [-7.73, 5.5, 29.35], [-7.68, 2.5, 29.4], [-9.75, 5.46, 29.26], [-9.68, 4.23, 27.49], [-9.56, 1.13, 27.85], [-11.86, 2.46, 38.13], [-11.86, 5.46, 37.83], [-13.92, 2.46, 37.94], [-13.92, 0.92, 36.64], [-13.92, 4.01, 36.64], [-11.86, 5.46, 35.04], [-11.86, 2.46, 35.13], [-13.92, 5.46, 35.1], [-13.92, 3.96, 33.65], [-13.92, 0.96, 33.64], [-11.86, 2.46, 32.22], [-11.86, 5.46, 32.15], [-13.92, 2.47, 32.15], [-13.85, 1.0, 30.64], [-13.85, 4.0, 30.69], [-11.82, 5.56, 28.77], [-11.92, 2.51, 29.14], [-13.89, 5.5, 29.17], [-14.11, 3.95, 27.87], [-14.26, 0.91, 27.58], [-15.99, 2.46, 38.13], [-15.99, 5.46, 37.83], [-1.54, 2.46, 37.94], [-1.54, 0.92, 36.64], [-1.54, 4.01, 36.64], [-15.99, 5.46, 35.04], [-15.99, 2.46, 35.13], [-1.54, 5.46, 35.1], [-1.54, 3.96, 33.65], [-1.54, 0.96, 33.64], [-15.97, 2.46, 32.21], [-15.96, 5.46, 32.16], [-1.53, 2.46, 32.21], [-1.53, 0.93, 30.77], [-1.55, 3.93, 30.74], [-15.99, 5.44, 29.32], [-15.98, 2.46, 29.32], [-1.55, 5.43, 29.26], [-1.54, 3.93, 27.85], [-1.56, 0.98, 27.93], [-3.6, 2.46, 38.13], [-3.6, 5.46, 37.83], [-5.67, 2.46, 37.94], [-5.67, 0.92, 36.64], [-5.67, 4.01, 36.64], [-3.6, 5.46, 35.04], [-3.6, 2.46, 35.13], [-5.67, 5.46, 35.1], [-5.66, 3.96, 33.65], [-5.66, 0.96, 33.64], [-3.6, 2.45, 32.24], [-3.59, 5.45, 32.19], [-5.67, 2.47, 32.21], [-5.65, 0.93, 30.8], [-5.65, 3.95, 30.74], [-3.6, 5.46, 29.35], [-3.6, 2.45, 29.36], [-5.67, 5.48, 29.27], [-5.63, 4.21, 27.6], [-5.71, 1.03, 27.84]], "largest_force_eV_per_A": 0.068}, "notes_on_the_results": {"warnings": ["The joined cell has rearranged, moving an atom of O in CaSnO₃ by 3.3 Å, and another search could end elsewhere.", "The crystals have begun to react or mix, and the values include that. These atoms have lost at least half of their shortest bonds to their own crystal, and are bonded to the other: 5 O of CaSnO₃ (from Sn to Ti)."]}, "run_times": ["structure search with the learned potential PET-MAD and D3 (230 atoms): 745 s on 16 vCPUs (AMD EPYC).", "r²SCAN+rVV10 potentials and edges of a bulk crystal in our DFT code (10 atoms): 6 s on 16 vCPUs (AMD EPYC).", "HSE06 band edges of a bulk crystal in our DFT code (10 atoms): 25 s on 16 vCPUs (Intel Xeon).", "r²SCAN+rVV10 relaxation of a slab in our DFT code, 7 runs (80 to 230 atoms): 96 to 3,072 s each on 16 vCPUs (Intel Xeon).", "r²SCAN+rVV10 single point of a slab in our DFT code, 3 runs (230 atoms): 285 to 326 s each on 60 vCPUs (AMD EPYC, Intel Xeon).", "r²SCAN+rVV10 single point of a slab in our DFT code, 4 runs (80 to 150 atoms): 50 to 287 s each on 16 vCPUs (Intel Xeon)."]}